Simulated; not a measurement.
{"property": "nucleation of a metal on a surface: a small cluster, flat against heaped", "metal": "Ta", "atoms": 4, "substrate": "TiN(111), with a full layer of O in the places of the next N", "series": ["Ta clusters on TiN(111), with a full layer of O in the places of the next N, by the number of atoms", "Clusters of 4 atoms on TiN(111), with a full layer of O in the places of the next N, by the metal", "Clusters of 4 Ta atoms, by the substrate"], "slab": "The slab was cut from the bulk crystal, with 7 atomic layers, of which 4 are Ti. The lowest 3 are held at the bulk's places. A held layer of O covers its back. Its cell has 108 atoms. The full, ordered layer is an idealised ending.", "method": "Plane-wave PAW DFT, with a dipole correction, a 3×3 k-mesh and 0.15 eV of Gaussian smearing, from which the energies are extrapolated to none. r²SCAN+rVV10 (cutoff 570 eV) chose the structures. RPBE (510 eV) and PBEsol (510 eV) relaxed those again wherever they give a value, with no wider search. All are on r²SCAN+rVV10's lattice. In the DFT code each final energy had a search for lower electronic states with collinear spins, which doesn't try every magnetic order. There is no spin–orbit, zero-point or thermal term, and no vibrations were calculated. The free atom is in each method's lowest state, which needn't be the real atom's.", "search": "The learned potentials PET-MAD-S v1.6.0 and PET-OMat-S v1.0.0 (with D3) and a third one relaxed 490 random, grown and altered starts, and any that split or came within 4.3 Å of its periodic image was dropped. r²SCAN+rVV10 at 450 eV on a 2×2 k-mesh shifted off Γ began to relax 22 of their low structures, and went on with 8, of which 5 had the full settings. A potential also chose some of the relaxations' steps, but every structure here ends on DFT's own forces (at most 0.06 eV/Å, or 0.08 in the other relaxed methods).", "definitions": "A cluster is heaped if an atom sits on top of others, or stands over 1.2 Å above one and clearly further from the slab, so an upright one counts. Any other is called flat, and can be tilted, puckered or even three-dimensional. Either may be a saddle. One under which a bond of the slab has parted counts apart, as reacted. Reactions, alloying and defects weren't searched for. But for their difference, the energies are of the lower of flat and heaped, and a positive binding is a gain.", "known_errors": "This method missed our own marks against measurements. In r²SCAN+rVV10, dimers' binding on metals had a median error of 47% (0.09 eV; always guessing the measured median gives 34%), too strong in 6 of 14, with the right sign in 10 of 11 changes over 0.1 eV. Lone atoms' binding, nearly all on metals, had a median error of 26% (0.53 eV; always guessing the measured median gives 15%), too strong in 21 of 26, with the right sign in 48 of 62 changes over 0.1 eV. Whether the flat cluster of six is the lower gave the observed wetting in 50 of 59 pairs, and wrongly said 'wets' in 9 and 'does not wet' in 0, while guessing that metals alone are wetted gets 50. No nitride, silica or passivated face was among these. A search of twice the effort from another seed, on 25 random pairs of this sort, ended over 0.1 eV lower for 8 of 129 structures and as much higher for 1 (by at most 1.2 eV, or 11% of that one's binding against free atoms). It found 6 forms that the first hadn't, and missed 3. With a denser mesh (and a metal one layer thicker) or a wider sheet, the binding per atom of 12 clusters of four against free atoms moved by at most 0.09 eV (2%). Heaped less flat moved by at most 0.11 eV (10% of its mean size), but for one case whose new search missed the lowest heap, by 2.0 eV.", "doubts": ["Some of these results are doubtful; see the notes after them."], "note": "Its flat form's atoms differ in height by 0.8 Å, so that form isn't a level layer.", "structures_in_r²SCAN+rVV10": {"surface_cell_ang": [[10.35, 0.0], [-5.17, 8.96]], "flat": {"shape": "planar", "raised_atoms": 0, "distances_between_neighbours_ang": [2.46, 2.5, 2.68, 2.83, 2.85], "each_atom's_nearest_in_the_slab_ang": ["O 1.95", "O 1.99, O 2.07, O 2.09", "O 1.99", "O 2.03, O 2.23"], "heights_over_the_clean_slab's_highest_atom_but_H_ang": [1.99, 1.22, 2.04, 1.78], "largest_move_of_a_slab_atom_but_H_ang": 0.31, "bader_charge_e": 3.24, "atoms'_Hirshfeld_moments_muB": [0.6, 0.2, 0.1, -0.3], "moment_of_the_cell_muB": 0.5, "work_function_eV": 3.56, "binding_within_the_cluster_lifted_off_and_frozen_eV": 13.29, "binding_of_that_frozen_cluster_to_the_slab_eV": 9.26, "distance_to_its_periodic_image_ang": 6.5, "atoms_from_its_middle_ang": ["Ta 0.37 -2.06 0.23", "Ta -0.48 2.16 -0.54", "Ta -1.34 -0.24 0.28", "Ta 1.45 0.14 0.03"], "nearest_slab_atoms_ang": ["O 0.48 -2.27 -1.71", "O -2.20 2.41 -1.49", "O -2.12 -0.68 -1.50", "O 0.72 0.91 -1.70", "O 0.45 3.72 -1.54", "O 2.92 -0.55 -1.50", "Ti -1.24 0.86 -2.67", "Ti -1.26 3.86 -2.77", "Ti 1.38 -0.72 -2.83", "Ti 1.44 2.38 -2.87", "O 3.06 2.33 -1.71", "N -0.39 2.32 -3.92"]}, "heaped": {"shape": "three-dimensional", "raised_atoms": 1, "distances_between_neighbours_ang": [2.59, 2.59, 2.7, 2.95, 2.95, 2.95], "each_atom's_nearest_in_the_slab_ang": ["O 2.00, O 2.03, O 2.15", "O 2.03, O 2.03", "O 3.37", "O 2.00, O 2.03, O 2.15"], "heights_over_the_clean_slab's_highest_atom_but_H_ang": [1.28, 1.35, 3.29, 1.28], "largest_move_of_a_slab_atom_but_H_ang": 0.42, "bader_charge_e": 3.34, "atoms'_Hirshfeld_moments_muB": [0.0, 0.2, 0.6, 0.0], "moment_of_the_cell_muB": 0.9, "work_function_eV": 3.3, "binding_within_the_cluster_lifted_off_and_frozen_eV": 13.86, "binding_of_that_frozen_cluster_to_the_slab_eV": 9.13, "distance_to_its_periodic_image_ang": 7.9, "atoms_from_its_middle_ang": ["Ta -0.87 1.44 -0.52", "Ta -0.87 -1.51 -0.45", "Ta 0.06 0.11 1.49", "Ta 1.68 -0.03 -0.52"], "nearest_slab_atoms_ang": ["O 0.29 0.50 -1.85", "O -2.57 -1.46 -1.57", "O 0.02 -2.96 -1.57", "O 2.73 -1.44 -1.55", "O -2.62 1.65 -1.55", "O 2.61 1.56 -1.63", "O 0.04 3.04 -1.63", "Ti 0.87 -1.37 -2.68", "Ti -1.62 0.07 -2.68", "Ti -1.69 -2.93 -2.84", "Ti 3.58 0.14 -2.82", "Ti -1.67 3.17 -2.82", "Ti 1.04 1.79 -3.02"]}, "reacted": {"shape": "planar", "distances_between_neighbours_ang": [2.86, 2.89, 2.98, 3.0], "each_atom's_nearest_in_the_slab_ang": ["O 1.92, O 1.95, O 2.04", "O 1.95, O 1.99, O 2.13", "O 1.99, O 2.01, O 2.02", "O 1.97, O 1.99, O 1.99"], "heights_over_the_clean_slab's_highest_atom_but_H_ang": [1.12, 1.31, 1.22, 1.18], "slab_bonds_parted": {"O–Ti": 6}, "largest_move_of_a_slab_atom_but_H_ang": 2.7, "bader_charge_e": 5.07, "atoms'_Hirshfeld_moments_muB": [0.0, 0.0, 0.0, 0.0], "moment_of_the_cell_muB": 0.0, "work_function_eV": 3.59, "distance_to_its_periodic_image_ang": 5.4, "atoms_from_its_middle_ang": ["Ta 3.08 1.08 -0.09", "Ta 0.66 -0.45 0.10", "Ta -1.88 -1.81 0.01", "Ta -1.86 1.17 -0.02"], "nearest_slab_atoms_ang": ["O 2.01 0.31 1.31", "O 4.17 -0.26 -0.99", "O -1.13 2.72 -0.99", "O -1.16 -3.35 -1.01", "O -1.18 -0.29 1.14", "O 1.54 -1.81 -1.04", "O -3.61 1.24 -0.99", "O -3.61 -1.86 -1.02", "O 4.08 2.62 -0.99", "Ti 2.38 -0.27 -2.22", "Ti -0.19 1.10 -2.13", "Ti -2.67 -0.33 -2.12", "Ti -0.23 -1.78 -2.18", "Ti 2.37 2.70 -2.23", "Ti -2.81 2.74 -2.26", "Ti -2.82 -3.37 -2.26", "Ti 5.07 1.21 -2.24", "N 3.29 1.18 -3.41", "N -1.90 1.19 -3.39"]}}, "lone_adatom": {"binding_against_the_free_atom_eV": {"r²SCAN+rVV10": 5.83, "RPBE": 5.28, "PBEsol": 6.78}, "in_r²SCAN+rVV10": {"each_atom's_nearest_in_the_slab_ang": ["O 1.94, O 1.94, O 1.94"], "heights_over_the_clean_slab's_highest_atom_but_H_ang": [1.0], "largest_move_of_a_slab_atom_but_H_ang": 0.29, "bader_charge_e": 1.64, "atoms'_Hirshfeld_moments_muB": [0.4], "moment_of_the_cell_muB": 0.4, "work_function_eV": 4.44}}, "free_atom's_unpaired_electrons": {"r²SCAN+rVV10": 3.0, "RPBE": 3.0, "PBEsol": 3.0}, "bulk_metal_cohesive_energy_eV": {"r²SCAN+rVV10": 8.3, "RPBE": 7.48, "PBEsol": 8.93}, "clean_slab_in_r²SCAN+rVV10": {"work_function_eV": 5.64}, "other_runs": "Those of the lone adatom, the clean slab and the other references are in this pair's record of two atoms, and each smaller cluster's in its own.", "notes_on_the_results": {"doubts": ["With 4 Ta, a heaped structure that was about 1.1 eV lower on the rough settings didn't keep that form as it was relaxed further. So the heaped one that is left lies high, and the energies that would rest on it are left out.", "With 4 Ta a learned potential gave a lower structure that came too near its periodic image, such as an endless chain, so a larger cell may hold a lower and longer shape.", "With 2, 3 and 4 Ta a reacted structure lies lower in r²SCAN+rVV10, so the intact ones that the energies use are only metastable."]}, "run_times": ["relaxations with a learned potential, and not DFT, 5 runs (112 atoms): 1 to 17 s each on one shared H100.", "search for a cluster's structures on the learned potential PET-MAD-S v1.6.0 (112 atoms): 489 s on 8 vCPUs (Intel Xeon).", "search for a cluster's structures on the learned potential PET-OMat-S v1.0.0 (112 atoms): 753 s on 8 vCPUs (Intel Xeon).", "r²SCAN+rVV10 points of a first look at a cluster, in the DFT code, 12 runs (112 atoms): 76 to 314 s each on 8 vCPUs (AMD EPYC, AMD EPYC 9755, Intel Xeon).", "r²SCAN+rVV10 points of a first look at a cluster (first steps chosen on PET-OMat-S v1.0.0, corrected to them), in the DFT code, 7 runs (112 atoms): 96 to 212 s each on 8 vCPUs (AMD EPYC, AMD EPYC 9755).", "r²SCAN+rVV10 points of a first look at a cluster (first steps chosen on PET-MAD-S v1.6.0, corrected to them), in the DFT code, 3 runs (112 atoms): 193 to 252 s each on 8 vCPUs (AMD EPYC 9755, Intel Xeon).", "r²SCAN+rVV10 points that relax a cluster (first steps chosen on PET-MAD-S v1.6.0, corrected to them), in the DFT code, 2 runs (112 atoms): 111 to 343 s each on 8 vCPUs (AMD EPYC).", "r²SCAN+rVV10 points that relax a cluster (first steps chosen on PET-OMat-S v1.0.0, corrected to them), in the DFT code, 2 runs (112 atoms): 135 to 713 s each on 8 vCPUs (AMD EPYC, AMD EPYC 9755).", "r²SCAN+rVV10 points that relax a cluster, with the search for lower states, in the DFT code, 3 runs (112 atoms): 1,778 to 4,592 s each on 32 vCPUs (AMD EPYC 9755, Intel Xeon).", "r²SCAN+rVV10 points that relax a cluster, with the search for lower states (first steps chosen on PET-OMat-S v1.0.0, corrected to them), in the DFT code, 2 runs (112 atoms): 1,733 to 2,868 s each on 32 vCPUs (AMD EPYC 9755, Intel Xeon).", "r²SCAN+rVV10 points that relax a cluster, with the search for lower states (first steps chosen on PET-MAD-S v1.6.0, corrected to them), in the DFT code (112 atoms): 3,925 s on 32 vCPUs (Intel Xeon).", "RPBE points that relax a cluster, with the search for lower states (first steps chosen on PET-MAD-S v1.6.0, corrected to them), in the DFT code (112 atoms): 904 s on 32 vCPUs (AMD EPYC 9755).", "PBEsol points that relax a cluster, with the search for lower states (first steps chosen on PET-MAD-S v1.6.0, corrected to them), in the DFT code (112 atoms): 824 s on 32 vCPUs (AMD EPYC 9755).", "r²SCAN+rVV10 single points of a cluster lifted off its slab, with the search for lower states, in the DFT code, 2 runs (4 atoms): 257 to 456 s each on 8 vCPUs (AMD EPYC 9755, Intel Xeon).", "RPBE points that relax a cluster, with the search for lower states (first steps chosen on PET-OMat-S v1.0.0, corrected to them), in the DFT code (112 atoms): 1,027 s on 32 vCPUs (AMD EPYC 9755).", "PBEsol points that relax a cluster, with the search for lower states (first steps chosen on PET-OMat-S v1.0.0, corrected to them), in the DFT code (112 atoms): 1,635 s on 32 vCPUs (AMD EPYC 9755)."]}